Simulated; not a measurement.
{"material": "P-3m1 MgCl₂(0001) on Pbcm PbO(100)", "family": "junctions of semiconductors and insulators", "design": {"substrate": "PbO", "film": "MgCl2", "fit": 1}, "method": "One abrupt interface between two stoichiometric slabs in vacuum, at 0 K, with the film strained to the substrate. Indices are on the axes of each space group's standard setting. Each crystal was relaxed beforehand in r²SCAN+rVV10 in VASP. The learned potential PET-MAD ranked its faces and endings, and with D3 chose the arrangement, and but for magnetic metals and some other magnets set the film's thinning and inner displacements and each slab's far face, which DFT holds as they are. r²SCAN+rVV10 in our DFT code (PAW, 480 eV, dipole correction) relaxed up to 6 Å on each side of the interface, and the same atoms of each slab alone, for up to three pairs of endings. The values are those of the pair with the highest work of separation less the cost of its two cuts, which is the potential's less what the bare slabs gain in DFT. Band edges are those of the unstrained bulk crystals in HSE06, plus any spin–orbit shift from r²SCAN in VASP, lined up by the atoms' potentials in each slab's middle, and followed to the interface along any field there.", "check_against_measurements": {"summary": "The valence offsets were compared with published measurements on 103 pairs, whatever face was measured, and the conduction offsets on 40, many of them derived from measured gaps. They were 0.91 and 0.93 eV off (root mean square). Half of the valence offsets were within 0.38 eV, but 19 missed by over 1 eV, and the worst by 3.9 eV. Sorted afterwards, those with a face that is said to be made neutral by a partly filled plane, or with a warning of a field, did no better than predicting no change, and those with a gap of over 6 eV were about 1.2 eV off. The work and the dipole are unchecked. About a fifth of the library was added after this comparison: most of its magnets, ordered alloys and semimetals, every crystal of over 24 atoms, and those with Pr, Nd or a noble gas.", "properties": {"valence offset": {"bar": "missed, with a mean error in a change of 0.92 eV, against a bar of 0.35 and 1.76 for predicting no change", "least_change_taken_as_resolved": "0.95 eV"}, "conduction offset": {"bar": "missed, with a mean error in a change of 0.70 eV, against a bar of 0.35 and 1.42 for predicting no change", "least_change_taken_as_resolved": "0.95 eV"}}}, "warnings": ["Nothing tests how far the two crystals would react in time, or whether this interface could be grown. Other faces, endings or oxygen contents can give very different values."], "substrate": {"formula": "PbO", "space_group": "Pbcm", "lattice_lengths_A": [5.915, 5.502, 4.724], "face": "(100)", "cells_in_the_ending": 1, "outer_planes_before_relaxing": "Pb₂, O₂ at 0.6 Å, O₂ at 2.2 Å, Pb₂ at 2.7 Å", "on_the_relaxed_bare_face": "each element's outermost atom lies at a depth of 0.0 Å for Pb and 0.6 Å for O", "hse06_gap_eV": 2.9, "r2scan_rvv10_gap_without_spin_orbit_coupling_eV": 2.45, "spin_orbit_coupling_included": true, "bare_ionisation_energy_eV": 5.44, "bare_electron_affinity_eV": 2.55}, "film": {"formula": "MgCl2", "space_group": "P-3m1", "lattice_lengths_A": [3.615, 3.615, 5.845], "face": "(0001)", "cells_in_the_ending": 1, "outer_planes_before_relaxing": "Cl, Mg at 1.4 Å, Cl at 2.7 Å", "on_the_relaxed_bare_face": "each element's outermost atom lies at a depth of 0.0 Å for Cl and 1.4 Å for Mg", "note": "The lattice lengths are the unstrained crystal's, and the bare levels the strained film's.", "hse06_gap_eV": 7.0, "r2scan_rvv10_gap_without_spin_orbit_coupling_eV": 6.38, "spin_orbit_coupling_included": false, "bare_ionisation_energy_eV": 8.95, "bare_electron_affinity_eV": 1.95}, "fit": "9 cells of MgCl₂(0001) on 4 of PbO(100), with [2-1-10] along [01-2], in 104.0 Å² and 236 atoms; the film is strained by +1.5% and +0.6% in the plane and −0.5% along its normal", "values": {"valence_offset_eV": -3.61, "conduction_offset_eV": 0.49, "work_of_separation_J_per_m2": 0.19, "shortest_distance_across_A": 3.71, "interface_dipole_eV": -0.1, "alignment": "straddling (type I), with the lower conduction edge in PbO and the higher valence edge in PbO"}, "standard_errors": {}, "definitions": {"valence_offset_eV": "The film's valence edge less the substrate's.", "conduction_offset_eV": "The film's conduction edge less the substrate's.", "work_of_separation_J_per_m2": "The energy to part the interface into two relaxed slabs, with the film still strained.", "shortest_distance_across_A": "The shortest distance between an atom of the substrate and one of the film.", "interface_dipole_eV": "How far joining raises the film's levels against the substrate's, from where a common vacuum level puts them."}, "search": ["the learned potential PET-MAD, with D3's dispersion, relaxed 32 placings, and has a work of separation of 0.29 J/m² for this one", "PbO ends, before relaxing and in one cell of its face, in Pb₂, O₂ at 0.6 Å, O₂ at 2.2 Å, Pb₂ at 2.7 Å", "MgCl₂ ends, before relaxing and in one cell of its face, in Cl, Mg at 1.4 Å, Cl at 2.7 Å"], "other_endings": [], "bonding": "shortest distance across 3.71 Å (Cl–Pb, the film's atom first); contacts within 1.17 times their covalent radii and 0.7 Å of both atoms' shortest: none", "structure": {"cell_A": [[9.448, 5.502, 0.0], [-9.448, 5.502, 0.0], [0.0, 0.0, 57.6]], "symbols": "Pb Pb O O O O Pb Pb Pb Pb O O O O Pb Pb Pb Pb O O O O Pb Pb Pb Pb O O O O Pb Pb Pb Pb O O O O Pb Pb Pb Pb O O O O Pb Pb Pb Pb O O O O Pb Pb Pb Pb O O O O Pb Pb Pb Pb O O O O Pb Pb Pb Pb O O O O Pb Pb Pb Pb O O O O Pb Pb Pb Pb O O O O Pb Pb Pb Pb O O O O Pb Pb Pb Pb O O O O Pb Pb Pb Pb O O O O Pb Pb Pb Pb O O O O Pb Pb Cl Mg Cl Cl Mg Cl Cl Mg Cl Cl Mg Cl Cl Mg Cl Cl Mg Cl Cl Mg Cl Cl Mg Cl Cl Mg Cl Cl Mg Cl Cl Mg Cl Cl Mg Cl Cl Mg Cl Cl Mg Cl Cl Mg Cl Cl Mg Cl Cl Mg Cl Cl Mg Cl Cl Mg Cl Cl Mg Cl Cl Mg Cl Cl Mg Cl Cl Mg Cl Cl Mg Cl Cl Mg Cl Cl Mg Cl Cl Mg Cl Cl Mg Cl Cl Mg Cl Cl Mg Cl Cl Mg Cl Cl Mg Cl Cl Mg Cl Cl Mg Cl Cl Mg Cl Cl Mg Cl", "substrate_atoms": 128, "positions_from_the_learned_potential_A": [[-1.17, 8.29, 6.71], [5.92, 5.42, 6.7], [8.28, 4.98, 7.27], [-3.53, 8.73, 7.27], [-3.53, 5.99, 8.86], [-1.17, 7.73, 8.86], [-3.53, 8.17, 9.43], [-1.17, 5.54, 9.42], [-1.18, 8.31, 12.64], [5.9, 5.44, 12.64], [8.27, 5.0, 13.21], [-3.54, 8.76, 13.21], [-3.54, 6.01, 14.8], [-1.18, 7.75, 14.8], [-3.54, 8.2, 15.37], [-1.18, 5.56, 15.37], [-1.18, 8.31, 18.55], [5.9, 5.44, 18.55], [8.27, 5.0, 19.12], [-3.54, 8.76, 19.12], [-3.54, 6.01, 20.71], [-1.18, 7.75, 20.71], [-3.54, 8.2, 21.28], [-1.18, 5.56, 21.28], [-1.2, 8.28, 24.51], [5.89, 5.42, 24.52], [8.27, 4.96, 25.07], [-3.55, 8.74, 25.06], [-3.54, 5.98, 26.66], [-1.19, 7.73, 26.66], [-3.56, 8.17, 27.24], [-1.18, 5.53, 27.21], [3.55, 2.79, 6.71], [1.19, 5.42, 6.7], [3.56, 4.98, 7.27], [1.19, 3.23, 7.27], [-8.26, 5.99, 8.86], [3.56, 2.22, 8.86], [1.2, 2.67, 9.43], [-5.89, 5.54, 9.42], [3.54, 2.81, 12.64], [1.18, 5.44, 12.64], [3.54, 5.0, 13.21], [1.18, 3.25, 13.21], [-8.27, 6.01, 14.8], [3.54, 2.25, 14.8], [1.18, 2.69, 15.37], [-5.9, 5.56, 15.37], [3.54, 2.81, 18.55], [1.18, 5.44, 18.55], [3.54, 5.0, 19.12], [1.18, 3.25, 19.12], [-8.27, 6.01, 20.71], [3.54, 2.25, 20.71], [1.18, 2.69, 21.28], [-5.9, 5.56, 21.28], [3.53, 2.78, 24.5], [1.17, 5.42, 24.49], [3.54, 4.97, 25.04], [1.18, 3.24, 25.05], [-8.27, 5.97, 26.65], [3.54, 2.22, 26.65], [1.16, 2.66, 27.21], [-5.92, 5.53, 27.23], [3.55, 8.29, 6.71], [-8.25, 5.42, 6.7], [-5.89, 4.98, 7.27], [1.19, 8.73, 7.27], [1.19, 5.99, 8.86], [3.56, 7.73, 8.86], [1.2, 8.17, 9.43], [3.56, 5.54, 9.42], [3.54, 8.31, 12.64], [-8.27, 5.44, 12.64], [-5.9, 5.0, 13.21], [1.18, 8.76, 13.21], [1.18, 6.01, 14.8], [3.54, 7.75, 14.8], [1.18, 8.2, 15.37], [3.54, 5.56, 15.37], [3.54, 8.31, 18.55], [-8.27, 5.44, 18.55], [-5.9, 5.0, 19.12], [1.18, 8.76, 19.12], [1.18, 6.01, 20.71], [3.54, 7.75, 20.71], [1.18, 8.2, 21.28], [3.54, 5.56, 21.28], [3.53, 8.29, 24.51], [-8.28, 5.42, 24.5], [-5.91, 4.96, 25.07], [1.18, 8.74, 25.04], [1.18, 6.0, 26.63], [3.54, 7.73, 26.66], [1.16, 8.19, 27.21], [3.51, 5.53, 27.21], [-1.17, 2.79, 6.71], [-3.53, 5.42, 6.7], [-1.17, 4.98, 7.27], [-3.53, 3.23, 7.27], [5.92, 5.99, 8.86], [-1.17, 2.22, 8.86], [-3.53, 2.67, 9.43], [8.28, 5.54, 9.42], [-1.18, 2.81, 12.64], [-3.54, 5.44, 12.64], [-1.18, 5.0, 13.21], [-3.54, 3.25, 13.21], [5.9, 6.01, 14.8], [-1.18, 2.25, 14.8], [-3.54, 2.69, 15.37], [8.27, 5.56, 15.37], [-1.18, 2.81, 18.55], [-3.54, 5.44, 18.55], [-1.18, 5.0, 19.12], [-3.54, 3.25, 19.12], [5.9, 6.01, 20.71], [-1.18, 2.25, 20.71], [-3.54, 2.69, 21.28], [8.27, 5.56, 21.28], [-1.2, 2.78, 24.5], [-3.56, 5.42, 24.51], [-1.18, 4.97, 25.04], [-3.54, 3.24, 25.06], [5.9, 5.98, 26.67], [-1.19, 2.22, 26.65], [-3.56, 2.67, 27.24], [8.25, 5.53, 27.24], [0.1, 9.0, 50.9], [8.49, 5.33, 49.53], [-8.3, 5.33, 48.18], [0.11, 9.0, 45.09], [8.51, 5.33, 43.74], [-8.29, 5.33, 42.39], [0.11, 9.0, 39.28], [8.51, 5.33, 37.92], [-8.29, 5.33, 36.57], [0.12, 9.02, 33.48], [8.52, 5.34, 32.15], [-8.28, 5.35, 30.75], [-6.2, 5.33, 50.9], [2.19, 1.66, 49.53], [-5.15, 7.16, 48.18], [-6.19, 5.33, 45.09], [2.21, 1.66, 43.74], [-5.14, 7.17, 42.39], [-6.19, 5.33, 39.28], [2.21, 1.66, 37.92], [-5.14, 7.17, 36.57], [-6.19, 5.34, 33.48], [2.21, 1.68, 32.17], [-5.14, 7.18, 30.77], [-3.05, 7.17, 50.9], [5.34, 3.5, 49.53], [-2.0, 9.0, 48.18], [-3.04, 7.17, 45.09], [5.36, 3.5, 43.74], [-1.99, 9.0, 42.39], [-3.04, 7.17, 39.28], [5.36, 3.5, 37.92], [-1.99, 9.0, 36.57], [-3.04, 7.17, 33.5], [5.37, 3.51, 32.18], [-1.98, 9.0, 30.78], [3.24, 7.17, 50.9], [2.19, 9.0, 49.53], [-5.15, 3.5, 48.18], [3.26, 7.17, 45.09], [2.21, 9.0, 43.74], [-5.14, 3.5, 42.39], [3.26, 7.17, 39.28], [2.21, 9.0, 37.92], [-5.14, 3.5, 36.57], [3.26, 7.18, 33.5], [2.21, 9.01, 32.16], [-5.14, 3.5, 30.78], [-3.05, 3.5, 50.9], [-4.1, 5.33, 49.53], [-2.0, 5.33, 48.18], [-3.04, 3.5, 45.09], [-4.09, 5.33, 43.74], [-1.99, 5.33, 42.39], [-3.04, 3.5, 39.28], [-4.09, 5.33, 37.92], [-1.99, 5.33, 36.57], [-3.04, 3.5, 33.5], [-4.1, 5.34, 32.17], [-2.0, 5.34, 30.81], [0.1, 5.33, 50.9], [-0.96, 7.17, 49.53], [1.15, 7.16, 48.18], [0.11, 5.33, 45.09], [-0.94, 7.17, 43.74], [1.16, 7.17, 42.39], [0.11, 5.33, 39.28], [-0.94, 7.17, 37.92], [1.16, 7.17, 36.57], [0.1, 5.34, 33.51], [-0.94, 7.17, 32.19], [1.16, 7.15, 30.79], [6.39, 5.33, 50.9], [5.34, 7.17, 49.53], [-2.0, 1.66, 48.18], [6.4, 5.33, 45.09], [5.36, 7.17, 43.74], [-1.99, 1.66, 42.39], [6.4, 5.33, 39.28], [5.36, 7.17, 37.92], [-1.99, 1.66, 36.57], [6.43, 5.34, 33.49], [5.37, 7.18, 32.18], [-1.98, 1.68, 30.77], [0.1, 1.66, 50.9], [-0.96, 3.5, 49.53], [1.15, 3.5, 48.18], [0.11, 1.66, 45.09], [-0.94, 3.5, 43.74], [1.16, 3.5, 42.39], [0.11, 1.66, 39.28], [-0.94, 3.5, 37.92], [1.16, 3.5, 36.57], [0.11, 1.66, 33.49], [-0.94, 3.51, 32.19], [1.16, 3.52, 30.81], [3.24, 3.5, 50.9], [2.19, 5.33, 49.53], [4.3, 5.33, 48.18], [3.26, 3.5, 45.09], [2.21, 5.33, 43.74], [4.31, 5.33, 42.39], [3.26, 3.5, 39.28], [2.21, 5.33, 37.92], [4.31, 5.33, 36.57], [3.27, 3.5, 33.5], [2.22, 5.34, 32.21], [4.32, 5.34, 30.81]], "relaxed_positions_A": [[-1.17, 8.29, 6.71], [5.92, 5.42, 6.7], [8.28, 4.98, 7.27], [-3.53, 8.73, 7.27], [-3.53, 5.99, 8.86], [-1.17, 7.73, 8.86], [-3.53, 8.17, 9.43], [-1.17, 5.54, 9.42], [-1.18, 8.31, 12.64], [5.9, 5.44, 12.64], [8.27, 5.0, 13.21], [-3.54, 8.76, 13.21], [-3.54, 6.01, 14.8], [-1.18, 7.75, 14.8], [-3.54, 8.2, 15.37], [-1.18, 5.56, 15.37], [-1.18, 8.31, 18.55], [5.9, 5.44, 18.55], [8.27, 5.0, 19.12], [-3.54, 8.76, 19.12], [-3.54, 6.01, 20.71], [-1.18, 7.75, 20.71], [-3.54, 8.2, 21.28], [-1.18, 5.56, 21.28], [-1.2, 8.29, 24.5], [5.9, 5.42, 24.5], [8.26, 4.97, 25.08], [-3.55, 8.74, 25.08], [-3.55, 5.98, 26.66], [-1.19, 7.73, 26.65], [-3.55, 8.16, 27.22], [-1.17, 5.54, 27.2], [3.55, 2.79, 6.71], [1.19, 5.42, 6.7], [3.56, 4.98, 7.27], [1.19, 3.23, 7.27], [-8.26, 5.99, 8.86], [3.56, 2.22, 8.86], [1.2, 2.67, 9.43], [-5.89, 5.54, 9.42], [3.54, 2.81, 12.64], [1.18, 5.44, 12.64], [3.54, 5.0, 13.21], [1.18, 3.25, 13.21], [-8.27, 6.01, 14.8], [3.54, 2.25, 14.8], [1.18, 2.69, 15.37], [-5.9, 5.56, 15.37], [3.54, 2.81, 18.55], [1.18, 5.44, 18.55], [3.54, 5.0, 19.12], [1.18, 3.25, 19.12], [-8.27, 6.01, 20.71], [3.54, 2.25, 20.71], [1.18, 2.69, 21.28], [-5.9, 5.56, 21.28], [3.54, 2.79, 24.49], [1.17, 5.41, 24.47], [3.53, 4.97, 25.05], [1.17, 3.23, 25.06], [-8.27, 5.97, 26.64], [3.54, 2.22, 26.64], [1.17, 2.66, 27.2], [-5.91, 5.54, 27.22], [3.55, 8.29, 6.71], [-8.25, 5.42, 6.7], [-5.89, 4.98, 7.27], [1.19, 8.73, 7.27], [1.19, 5.99, 8.86], [3.56, 7.73, 8.86], [1.2, 8.17, 9.43], [3.56, 5.54, 9.42], [3.54, 8.31, 12.64], [-8.27, 5.44, 12.64], [-5.9, 5.0, 13.21], [1.18, 8.76, 13.21], [1.18, 6.01, 14.8], [3.54, 7.75, 14.8], [1.18, 8.2, 15.37], [3.54, 5.56, 15.37], [3.54, 8.31, 18.55], [-8.27, 5.44, 18.55], [-5.9, 5.0, 19.12], [1.18, 8.76, 19.12], [1.18, 6.01, 20.71], [3.54, 7.75, 20.71], [1.18, 8.2, 21.28], [3.54, 5.56, 21.28], [3.54, 8.29, 24.49], [-8.28, 5.42, 24.49], [-5.91, 4.97, 25.07], [1.17, 8.74, 25.05], [1.17, 6.0, 26.62], [3.54, 7.73, 26.64], [1.17, 8.19, 27.2], [3.51, 5.54, 27.2], [-1.17, 2.79, 6.71], [-3.53, 5.42, 6.7], [-1.17, 4.98, 7.27], [-3.53, 3.23, 7.27], [5.92, 5.99, 8.86], [-1.17, 2.22, 8.86], [-3.53, 2.67, 9.43], [8.28, 5.54, 9.42], [-1.18, 2.81, 12.64], [-3.54, 5.44, 12.64], [-1.18, 5.0, 13.21], [-3.54, 3.25, 13.21], [5.9, 6.01, 14.8], [-1.18, 2.25, 14.8], [-3.54, 2.69, 15.37], [8.27, 5.56, 15.37], [-1.18, 2.81, 18.55], [-3.54, 5.44, 18.55], [-1.18, 5.0, 19.12], [-3.54, 3.25, 19.12], [5.9, 6.01, 20.71], [-1.18, 2.25, 20.71], [-3.54, 2.69, 21.28], [8.27, 5.56, 21.28], [-1.2, 2.79, 24.49], [-3.55, 5.42, 24.5], [-1.19, 4.97, 25.05], [-3.55, 3.24, 25.08], [5.9, 5.98, 26.66], [-1.19, 2.22, 26.64], [-3.55, 2.66, 27.22], [8.26, 5.54, 27.22], [0.09, 9.01, 50.92], [8.49, 5.34, 49.55], [-8.31, 5.34, 48.2], [0.1, 9.01, 45.11], [8.5, 5.34, 43.76], [-8.3, 5.34, 42.41], [0.1, 9.01, 39.3], [8.5, 5.34, 37.94], [-8.3, 5.34, 36.59], [0.12, 9.02, 33.49], [8.52, 5.34, 32.12], [-8.28, 5.35, 30.75], [-6.21, 5.34, 50.92], [2.19, 1.67, 49.55], [-5.16, 7.17, 48.2], [-6.2, 5.34, 45.11], [2.2, 1.67, 43.76], [-5.15, 7.18, 42.41], [-6.2, 5.34, 39.3], [2.2, 1.67, 37.94], [-5.15, 7.18, 36.59], [-6.2, 5.34, 33.49], [2.21, 1.68, 32.14], [-5.14, 7.18, 30.78], [-3.06, 7.17, 50.92], [5.34, 3.51, 49.55], [-2.01, 9.01, 48.2], [-3.05, 7.17, 45.11], [5.35, 3.51, 43.76], [-2.0, 9.01, 42.41], [-3.05, 7.17, 39.3], [5.35, 3.51, 37.94], [-2.0, 9.01, 36.59], [-3.05, 7.18, 33.51], [5.37, 3.51, 32.15], [-1.98, 9.0, 30.78], [3.24, 7.17, 50.92], [2.19, 9.01, 49.55], [-5.16, 3.51, 48.2], [3.25, 7.17, 45.11], [2.2, 9.01, 43.76], [-5.15, 3.51, 42.41], [3.25, 7.17, 39.3], [2.2, 9.01, 37.94], [-5.15, 3.51, 36.59], [3.26, 7.19, 33.51], [2.21, 9.01, 32.12], [-5.14, 3.5, 30.78], [-3.06, 3.51, 50.92], [-4.11, 5.34, 49.55], [-2.01, 5.34, 48.2], [-3.05, 3.51, 45.11], [-4.1, 5.34, 43.76], [-2.0, 5.34, 42.41], [-3.05, 3.51, 39.3], [-4.1, 5.34, 37.94], [-2.0, 5.34, 36.59], [-3.05, 3.51, 33.51], [-4.1, 5.34, 32.15], [-2.0, 5.34, 30.81], [0.09, 5.34, 50.92], [-0.96, 7.17, 49.55], [1.14, 7.17, 48.2], [0.1, 5.34, 45.11], [-0.95, 7.18, 43.76], [1.15, 7.18, 42.41], [0.1, 5.34, 39.3], [-0.95, 7.18, 37.94], [1.15, 7.18, 36.59], [0.1, 5.35, 33.53], [-0.94, 7.17, 32.16], [1.16, 7.15, 30.8], [6.39, 5.34, 50.92], [5.34, 7.17, 49.55], [-2.01, 1.67, 48.2], [6.4, 5.34, 45.11], [5.35, 7.18, 43.76], [-2.0, 1.67, 42.41], [6.4, 5.34, 39.3], [5.35, 7.18, 37.94], [-2.0, 1.67, 36.59], [6.43, 5.34, 33.5], [5.37, 7.18, 32.15], [-1.98, 1.69, 30.78], [0.09, 1.67, 50.92], [-0.96, 3.51, 49.55], [1.14, 3.51, 48.2], [0.1, 1.67, 45.11], [-0.95, 3.51, 43.76], [1.15, 3.51, 42.41], [0.1, 1.67, 39.3], [-0.95, 3.51, 37.94], [1.15, 3.51, 36.59], [0.11, 1.66, 33.5], [-0.94, 3.51, 32.17], [1.16, 3.53, 30.82], [3.24, 3.51, 50.92], [2.19, 5.34, 49.55], [4.29, 5.34, 48.2], [3.25, 3.51, 45.11], [2.2, 5.34, 43.76], [4.3, 5.34, 42.41], [3.25, 3.51, 39.3], [2.2, 5.34, 37.94], [4.3, 5.34, 36.59], [3.27, 3.5, 33.52], [2.22, 5.34, 32.19], [4.33, 5.34, 30.82]], "largest_force_eV_per_A": 0.018}, "run_times": ["structure search with the learned potential PET-MAD and D3 (236 atoms): 308 s on 16 vCPUs (AMD EPYC).", "r²SCAN+rVV10 potentials and edges of a bulk crystal in our DFT code, 2 runs (3 to 8 atoms): 3 to 4 s each on 16 vCPUs (AMD EPYC).", "HSE06 band edges of a bulk crystal in our DFT code, 2 runs (3 to 8 atoms): 5 s each on 16 vCPUs (AMD EPYC).", "r²SCAN+rVV10 relaxation of a slab in our DFT code, 3 runs (108 to 236 atoms): 60 to 773 s each on 16 vCPUs (Intel Xeon).", "r²SCAN+rVV10 single point of a slab in our DFT code, 3 runs (108 to 236 atoms): 87 to 478 s each on 16 vCPUs (Intel Xeon)."]}